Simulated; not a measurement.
{"series": "In clusters on bare Si(100), with buckled dimers (p(2×2))", "what_changes": "the number of atoms", "about": "These values are gathered from the members' own records, and the series may have further members that aren't given here. A pair of members is compared in the methods that have both. The methods disagree on it if two put it in opposite orders, each by more than any stated margin, and it's otherwise too close to tell if one is within that margin. Signs are counted likewise. A percentage is null where the mean size is within the margin. Agreement between methods doesn't show that they're right.", "quantities": [{"quantity": "binding of the last atom, against a lone adatom, in eV", "methods_and_checks": ["Slab DFT in our DFT code, on the lowest flat and heaped clusters that a search with learned potentials and DFT found. Each semilocal method relaxed those, and any hybrid's or VASP's values are single points. A positive binding is a gain. One that breaks or much stretches a bond of the slab counts as reacted, and is used only where no other was found, or where most clusters react. A cluster is heaped if an atom sits on top of others, or stands over 1.2 Å above one and clearly further from the slab, so an upright one counts. Any other is called flat, and can be tilted, puckered or even three-dimensional. Either may be a saddle. This method missed our own marks against measurements. In r²SCAN+rVV10, dimers' binding on metals had a median error of 47% (0.09 eV; always guessing the measured median gives 34%), too strong in 6 of 14, with the right sign in 10 of 11 changes over 0.1 eV. Lone atoms' binding, nearly all on metals, had a median error of 26% (0.53 eV; always guessing the measured median gives 15%), too strong in 21 of 26, with the right sign in 48 of 62 changes over 0.1 eV. Whether the flat cluster of six is the lower gave the observed wetting in 50 of 59 pairs, and wrongly said 'wets' in 9 and 'does not wet' in 0, while guessing that metals alone are wetted gets 50. No nitride, silica or passivated face was among these. The search can miss a form's lowest cluster, and the slab, its mesh or a sheet's cell can be too small. A search of twice the effort from another seed, on 25 random pairs whose surface mostly stays intact, ended over 0.1 eV lower for 8 of 129 structures and as much higher for 1 (by at most 1.2 eV, or 11% of that one's binding against free atoms). It found 6 forms that the first hadn't, and missed 3. With a denser mesh (and a metal one layer thicker) or a wider sheet, the binding per atom of 12 clusters of four against free atoms moved by at most 0.09 eV (2%). Heaped less flat moved by at most 0.11 eV (10% of its mean size), but for one case whose new search missed the lowest heap, by 2.0 eV."], "members": [{"member": "2 atoms", "note": "In rev-vdW-DF2 its lone adatom is another, from a wider search. Its own record lists doubts.", "r²SCAN+rVV10": 0.85, "PBEsol": 0.02, "rev-vdW-DF2": 0.1, "HSE06+D3(BJ)": 0.78}, {"member": "3 atoms", "note": "In rev-vdW-DF2 its lone adatom is another, from a wider search. Its own record lists doubts.", "r²SCAN+rVV10": 0.18, "PBEsol": 0.6, "rev-vdW-DF2": 0.56}, {"member": "4 atoms", "note": "Its flat form's atoms differ in height by 1.0 Å, so that form isn't a level layer. In rev-vdW-DF2 its lone adatom is another, from a wider search. Its own record lists doubts.", "r²SCAN+rVV10": 0.06, "PBEsol": -0.03, "rev-vdW-DF2": 0.05}, {"member": "5 atoms", "note": "Its flat form's atoms differ in height by 1.2 Å, so that form isn't a level layer. In rev-vdW-DF2 its lone adatom is another, from a wider search. Its own record lists doubts.", "r²SCAN+rVV10": 0.79, "PBEsol": 0.5, "rev-vdW-DF2": 0.5}, {"member": "6 atoms", "note": "Its flat form's atoms differ in height by 1.2 Å, so that form isn't a level layer. In rev-vdW-DF2 its lone adatom is another, from a wider search. Its own record lists doubts.", "r²SCAN+rVV10": 0.18, "PBEsol": 0.07, "rev-vdW-DF2": 0.19}], "agreement": {"margin": 0.05, "all methods": {"on_each_member's_sign": {"agree": 3, "disagree": 0, "too_close_to_tell": 2}, "on_each_pair's_order": {"agree": 4, "disagree": 4, "too_close_to_tell": 2}}, "PBEsol against r²SCAN+rVV10": {"on_each_member's_sign": {"agree": 3, "disagree": 0, "too_close_to_tell": 2}, "on_each_pair's_order": {"agree": 4, "disagree": 3, "too_close_to_tell": 3}, "mean_difference": -0.18, "mean_absolute_difference_as_percent_of_the_mean_size": 84.5, "mean_absolute_difference_in_changes_between_members_as_percent_of_their_mean_size": 123.3}, "rev-vdW-DF2 against r²SCAN+rVV10": {"on_each_member's_sign": {"agree": 4, "disagree": 0, "too_close_to_tell": 1}, "on_each_pair's_order": {"agree": 4, "disagree": 4, "too_close_to_tell": 2}, "mean_difference": -0.132, "mean_absolute_difference_as_percent_of_the_mean_size": 69.9, "mean_absolute_difference_in_changes_between_members_as_percent_of_their_mean_size": 116.9}}}, {"quantity": "heaped less flat, for the whole cluster (positive if flat is lower), in eV", "methods_and_checks": ["Slab DFT in our DFT code, on the lowest flat and heaped clusters that a search with learned potentials and DFT found. Each semilocal method relaxed those, and any hybrid's or VASP's values are single points. A positive binding is a gain. One that breaks or much stretches a bond of the slab counts as reacted, and is used only where no other was found, or where most clusters react. A cluster is heaped if an atom sits on top of others, or stands over 1.2 Å above one and clearly further from the slab, so an upright one counts. Any other is called flat, and can be tilted, puckered or even three-dimensional. Either may be a saddle. This method missed our own marks against measurements. In r²SCAN+rVV10, dimers' binding on metals had a median error of 47% (0.09 eV; always guessing the measured median gives 34%), too strong in 6 of 14, with the right sign in 10 of 11 changes over 0.1 eV. Lone atoms' binding, nearly all on metals, had a median error of 26% (0.53 eV; always guessing the measured median gives 15%), too strong in 21 of 26, with the right sign in 48 of 62 changes over 0.1 eV. Whether the flat cluster of six is the lower gave the observed wetting in 50 of 59 pairs, and wrongly said 'wets' in 9 and 'does not wet' in 0, while guessing that metals alone are wetted gets 50. No nitride, silica or passivated face was among these. The search can miss a form's lowest cluster, and the slab, its mesh or a sheet's cell can be too small. A search of twice the effort from another seed, on 25 random pairs whose surface mostly stays intact, ended over 0.1 eV lower for 8 of 129 structures and as much higher for 1 (by at most 1.2 eV, or 11% of that one's binding against free atoms). It found 6 forms that the first hadn't, and missed 3. With a denser mesh (and a metal one layer thicker) or a wider sheet, the binding per atom of 12 clusters of four against free atoms moved by at most 0.09 eV (2%). Heaped less flat moved by at most 0.11 eV (10% of its mean size), but for one case whose new search missed the lowest heap, by 2.0 eV."], "members": [{"member": "3 atoms", "note": "In rev-vdW-DF2 its lone adatom is another, from a wider search. Its own record lists doubts.", "r²SCAN+rVV10": 1.62, "PBEsol": 1.65, "rev-vdW-DF2": 1.5}, {"member": "4 atoms", "note": "Its flat form's atoms differ in height by 1.0 Å, so that form isn't a level layer. In rev-vdW-DF2 its lone adatom is another, from a wider search. Its own record lists doubts.", "r²SCAN+rVV10": 1.73, "PBEsol": 1.7, "rev-vdW-DF2": 1.52, "HSE06+D3(BJ)": 1.76}, {"member": "5 atoms", "note": "Its flat form's atoms differ in height by 1.2 Å, so that form isn't a level layer. In rev-vdW-DF2 its lone adatom is another, from a wider search. Its own record lists doubts.", "r²SCAN+rVV10": 0.16, "rev-vdW-DF2": 0.27}, {"member": "6 atoms", "note": "Its flat form's atoms differ in height by 1.2 Å, so that form isn't a level layer. In rev-vdW-DF2 its lone adatom is another, from a wider search. Its own record lists doubts.", "r²SCAN+rVV10": 1.25, "PBEsol": 1.15, "rev-vdW-DF2": 1.15, "HSE06+D3(BJ)": 1.25}], "agreement": {"margin": 0.05, "all methods": {"on_each_member's_sign": {"agree": 4, "disagree": 0}, "on_each_pair's_order": {"agree": 5, "disagree": 0, "too_close_to_tell": 1}}, "rev-vdW-DF2 against r²SCAN+rVV10": {"on_each_member's_sign": {"agree": 4, "disagree": 0}, "on_each_pair's_order": {"agree": 5, "disagree": 0, "too_close_to_tell": 1}, "mean_difference": -0.08, "mean_absolute_difference_as_percent_of_the_mean_size": 11.3, "mean_absolute_difference_in_changes_between_members_as_percent_of_their_mean_size": 19.3}, "PBEsol against r²SCAN+rVV10": {"on_each_member's_sign": {"agree": 3, "disagree": 0}, "on_each_pair's_order": {"agree": 2, "disagree": 0, "too_close_to_tell": 1}, "mean_difference": -0.0333, "mean_absolute_difference_as_percent_of_the_mean_size": 3.5, "mean_absolute_difference_in_changes_between_members_as_percent_of_their_mean_size": 27.1}, "HSE06+D3(BJ) against r²SCAN+rVV10": {"on_each_member's_sign": {"agree": 2, "disagree": 0}, "on_each_pair's_order": {"agree": 1, "disagree": 0}, "mean_difference": 0.015, "mean_absolute_difference_as_percent_of_the_mean_size": 1.0, "mean_absolute_difference_in_changes_between_members_as_percent_of_their_mean_size": 6.3}}}]}